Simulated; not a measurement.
{"material": "Fm-3m DyH₂(111) on Fm-3m SnF₃(111)", "family": "metals on semiconductors and insulators", "design": {"substrate": "SnF3", "film": "DyH2", "fit": 1}, "method": "One abrupt interface between two stoichiometric slabs in vacuum, at 0 K, with the film strained to the substrate. Indices are on the axes of each space group's standard setting. Each crystal was relaxed beforehand in r²SCAN+rVV10 in VASP. The learned potential PET-MAD ranked its faces and endings, and with D3 chose the arrangement, and but for magnetic metals and some other magnets set the film's thinning and inner displacements and each slab's far face, which DFT holds as they are. r²SCAN+rVV10 in our DFT code (PAW, 480 eV, dipole correction) relaxed up to 6 Å on each side of the interface, and the same atoms of each slab alone, for up to three pairs of endings. The values are those of the pair with the highest work of separation less the cost of its two cuts, which is the potential's less what the bare slabs gain in DFT. Band edges are those of the unstrained bulk crystals in HSE06, plus any spin–orbit shift from r²SCAN in VASP, lined up by the atoms' potentials in each slab's middle, and followed to the interface along any field there.", "check_against_measurements": {"summary": "The barriers were compared with published measurements on 249 pairs, whatever face was measured and with a pair's two barriers related by its measured gap, and were 0.45 eV off for electrons and 0.53 for holes (root mean square), with the largest misses on wide gaps. Their differences between two substrates under one metal beat predicting none, though for electrons only narrowly without the gaps of over 5 eV, but those between two metals on one substrate didn't: they were 0.44 eV off against 0.38, though 70% of those measured at 0.2 eV or more had the right sign. The works were compared with those of 62 pairs, mostly from liquid drops on ceramics or glass and then raised by 28% (the median by which the solid metals' calculated surface energies exceed their liquids' measured surface tensions), and were 0.76 J/m² too high on average, most of all on nitrides, SiC and diamond, and their differences were worse than predicting none (1.04 against 0.54 J/m²). The dipole is unchecked. Where two metals' barriers were calculated to differ by 0.65 eV or more, the measured difference was typically a third of that, so a ranking of metals is the calculation's, and may not hold in real contacts. The 25 electron barriers that were calculated at 0.6 eV or less, with 1.5 eV or more for holes, were 0.5 eV too low on average. About a fifth of the library was added after this comparison: most of its magnets, ordered alloys and semimetals, every crystal of over 24 atoms, and those with Pr, Nd or a noble gas. Eleven electron barriers with those metals, seven of them Cr's, were then 0.77 eV off, or 0.43 without Cr on BN, which was 2.2 eV too low. Three more were stopped unfinished.", "properties": {"electron barrier": {"bar": "missed, with an error in a change of substrate of 0.63 eV, against a bar of 0.40 and 1.31 for predicting no change", "least_change_taken_as_resolved": "0.65 eV"}, "hole barrier": {"bar": "missed, with an error in a change of substrate of 0.80 eV, against a bar of 0.40 and 1.71 for predicting no change", "least_change_taken_as_resolved": "0.8 eV"}}, "failed": {"a barrier's change between two metals on one substrate": "an error of 0.44 eV, against a bar of 0.40 and 0.38 for predicting no change", "work of separation": "an error in a change of 1.04 J/m², against a bar of 0.45 and 0.54 for predicting no change"}}, "known_limit": "Against measurements of liquid metals on crystals with a gap, this method's works of separation did worse than predicting no change. They are those of ideal, clean faces, and can be many times the measured ones, above all on diamond, SiC and nitrides. Where our DFT code holds a lanthanide's 4f shell in the core, it uses pslibrary's PAW files with an added f projector. That projector was set by agreement with VASP, so a repeat in VASP isn't wholly independent. Our DFT code often warns that a k-mesh, which is shifted off Γ, lacks the crystal's symmetry. For 107 bulk crystals with that warning, the HSE06 gaps were within 0.1 eV of VASP's. Its effect on the slabs is untested.", "warnings": ["The 4f electrons of Dy are held in the core, as for a trivalent atom, by pslibrary's PAW files with an added f projector that was set by agreement with VASP.", "Nothing tests how far the two crystals would react in time, or whether this interface could be grown. Other faces, endings or oxygen contents can give very different values."], "caution": "Some of these results are doubtful; see the notes after them.", "substrate": {"formula": "SnF3", "space_group": "Fm-3m", "lattice_lengths_A": [8.683, 8.683, 8.683], "face": "(111)", "cells_in_the_ending": 2, "outer_planes_before_relaxing": "Sn, F₆ at 1.4 Å, Sn₂ at 2.5 Å", "on_the_relaxed_bare_face": "each element's outermost atom lies at a depth of 0.0 Å for F and 0.2 Å for Sn", "hse06_gap_eV": 3.97, "r2scan_rvv10_gap_without_spin_orbit_coupling_eV": 3.2, "spin_orbit_coupling_included": true, "bare_ionisation_energy_eV": 7.57, "bare_electron_affinity_eV": 3.6}, "film": {"formula": "DyH2", "space_group": "Fm-3m", "lattice_lengths_A": [5.168, 5.168, 5.168], "face": "(111)", "cells_in_the_ending": 1, "outer_planes_before_relaxing": "H, Dy at 0.7 Å, H at 1.5 Å, H at 3.0 Å", "on_the_relaxed_bare_face": "each element's outermost atom lies at a depth of 0.0 Å for H and 1.0 Å for Dy", "note": "The lattice lengths are the unstrained crystal's, and the bare levels the strained film's.", "bare_work_function_eV": 3.09}, "fit": "6 cells of DyH₂(111) on 2 of SnF₃(111), with [1-21] along [1-10], in 65.3 Å² and 136 atoms; the film is strained by −3.0% and −3.0% in the plane and +1.2% along its normal", "values": {"electron_barrier_eV": 1.44, "hole_barrier_eV": 2.54, "work_of_separation_J_per_m2": 2.96, "shortest_distance_across_A": 2.09, "interface_dipole_eV": -1.95}, "standard_errors": {}, "definitions": {"electron_barrier_eV": "The substrate's conduction edge less the Fermi level.", "hole_barrier_eV": "The Fermi level less the substrate's valence edge.", "work_of_separation_J_per_m2": "The energy to part the interface into two relaxed slabs, with the film still strained.", "shortest_distance_across_A": "The shortest distance between an atom of the substrate and one of the film.", "interface_dipole_eV": "How far joining raises the film's levels against the substrate's, from where a common vacuum level puts them."}, "search": ["the learned potential PET-MAD, with D3's dispersion, relaxed 32 placings, and has a work of separation of 2.26 J/m² for this one", "SnF₃(111) is made neutral by a partly filled outer plane, and ends, before relaxing and in 2 cells of its face, in Sn, F₆ at 1.4 Å, Sn₂ at 2.5 Å", "DyH₂ ends, before relaxing and in one cell of its face, in H, Dy at 0.7 Å, H at 1.5 Å, H at 3.0 Å", "the potential has no spin, and was given Y in place of Dy"], "other_endings": [], "bonding": "shortest distance across 2.09 Å (Dy–F, the film's atom first); contacts within 1.17 times their covalent radii and 0.7 Å of both atoms' shortest: Dy–F 26.0 per nm² at 2.09–2.53 Å", "structure": {"cell_A": [[-3.07, 5.317, 0.0], [-9.209, -5.317, 0.0], [0.0, 0.0, 43.2]], "symbols": "Sn F F F F F F Sn Sn F F F F F F Sn Sn F F F F F F Sn Sn F F F F F F Sn Sn F F F F F F Sn Sn F F F F F F Sn Sn F F F F F F Sn Sn F F F F F F Sn H Dy H H Dy H H Dy H H Dy H H Dy H H Dy H H Dy H H Dy H H Dy H H Dy H H Dy H H Dy H H Dy H H Dy H H Dy H H Dy H H Dy H H Dy H H Dy H H Dy H H Dy H H Dy H H Dy H H Dy H", "substrate_atoms": 64, "positions_from_the_learned_potential_A": [[-9.88, 1.34, 6.74], [-8.13, 0.2, 7.5], [-6.34, -2.02, 7.7], [-10.35, 1.04, 8.82], [-9.32, -3.76, 7.34], [-11.1, -0.73, 7.14], [-5.46, 0.43, 6.65], [-9.12, -5.26, 8.62], [-6.27, -0.08, 8.3], [-4.55, -0.47, 9.22], [-6.36, 1.78, 9.01], [-1.62, -0.86, 8.47], [-2.33, 4.03, 9.88], [-9.74, -4.17, 10.12], [-7.16, -0.66, 9.94], [-3.07, -1.72, 10.46], [-9.26, -1.84, 10.6], [-4.47, 2.58, 11.93], [-3.07, 0.15, 11.93], [-7.81, 2.58, 11.93], [-7.54, -2.74, 11.93], [-9.21, 0.15, 11.93], [-1.67, 2.58, 11.93], [-9.21, 1.77, 13.08], [-3.07, 1.77, 13.08], [-1.67, 0.96, 14.22], [-3.07, 3.39, 14.22], [-7.54, -4.35, 14.22], [-7.81, 0.96, 14.22], [-6.14, -1.93, 14.22], [-4.47, 0.96, 14.22], [-0.0, 0.0, 15.58], [-6.14, -0.0, 15.58], [-10.61, -0.96, 16.95], [-9.21, -3.39, 16.95], [-1.67, -0.96, 16.95], [-4.47, -0.96, 16.95], [-6.14, 1.93, 16.95], [-7.81, -0.96, 16.95], [-6.14, 3.54, 18.09], [-9.21, -1.77, 18.09], [-7.81, -2.58, 19.24], [-9.21, -0.15, 19.24], [-7.54, 2.74, 19.24], [-4.74, 2.74, 19.24], [-3.07, -0.15, 19.24], [-10.61, -2.58, 19.24], [-9.14, 1.69, 20.54], [-2.99, 1.77, 20.55], [-7.0, 0.88, 21.62], [-5.9, -1.76, 22.02], [-2.68, 3.62, 22.21], [-1.25, 0.5, 21.27], [-1.92, -1.09, 23.97], [-4.16, 0.42, 22.41], [-0.28, -0.01, 23.07], [-5.94, -0.06, 23.0], [-5.11, -1.02, 24.68], [-5.94, 1.51, 24.26], [-3.08, 0.92, 25.16], [-2.89, 4.36, 25.25], [-9.53, -2.64, 25.12], [-7.58, -0.74, 24.02], [-9.73, 0.82, 23.63], [-6.26, 2.65, 36.55], [-5.24, 0.87, 35.58], [-7.29, 0.87, 34.83], [-5.24, 0.87, 33.38], [-7.29, 0.87, 32.56], [-6.26, 2.64, 31.77], [-7.28, 0.88, 30.29], [-6.26, 2.64, 29.51], [-5.24, 0.85, 28.63], [-6.18, 2.58, 27.17], [-5.14, 0.81, 26.35], [-7.28, 0.83, 26.15], [-9.33, 0.87, 36.55], [-8.31, -0.9, 35.58], [-10.36, -0.9, 34.83], [-8.31, -0.9, 33.38], [-10.36, -0.9, 32.56], [-9.33, 0.87, 31.77], [-10.35, -0.89, 30.29], [-9.32, 0.88, 29.52], [-8.32, -0.86, 28.61], [-9.32, 0.98, 27.26], [-8.4, -0.93, 26.24], [-10.34, -0.86, 27.01], [-6.26, -0.9, 36.55], [-5.24, -2.67, 35.58], [-7.29, -2.67, 34.83], [-5.24, -2.67, 33.38], [-7.29, -2.67, 32.56], [-6.26, -0.9, 31.77], [-7.26, -2.67, 30.3], [-6.28, -0.9, 29.51], [-5.22, -2.66, 28.62], [-6.37, -0.91, 27.2], [-5.23, -2.68, 26.38], [-7.23, -2.63, 25.94], [-3.19, 4.42, 36.55], [-2.17, 2.64, 35.58], [-4.22, 2.64, 34.83], [-2.17, 2.64, 33.38], [-4.22, 2.64, 32.56], [-3.19, 4.42, 31.77], [-4.23, 2.64, 30.3], [-3.21, 4.41, 29.56], [-2.13, 2.64, 28.7], [-3.35, 4.24, 27.46], [-2.17, 2.64, 26.46], [-4.26, 2.65, 26.22], [-9.33, -2.67, 36.55], [-8.31, -4.45, 35.58], [-1.15, 0.87, 34.83], [-8.31, -4.44, 33.38], [-1.15, 0.87, 32.56], [-9.33, -2.67, 31.77], [-1.14, 0.88, 30.31], [-9.3, -2.66, 29.56], [-8.31, -4.46, 28.68], [-9.17, -2.68, 27.42], [-8.26, -4.38, 26.41], [-1.11, 0.84, 26.72], [-3.19, 0.87, 36.55], [-2.17, -0.9, 35.58], [-4.22, -0.9, 34.83], [-2.17, -0.9, 33.38], [-4.22, -0.9, 32.56], [-3.19, 0.87, 31.77], [-4.23, -0.92, 30.28], [-3.2, 0.86, 29.57], [-2.19, -0.89, 28.64], [-3.22, 0.99, 27.44], [-2.11, -0.86, 26.23], [-4.13, -0.93, 26.94]], "relaxed_positions_A": [[-9.88, 1.34, 6.74], [-8.13, 0.2, 7.5], [-6.34, -2.02, 7.7], [-10.35, 1.04, 8.82], [-9.32, -3.76, 7.34], [-11.1, -0.73, 7.14], [-5.46, 0.43, 6.65], [-9.12, -5.26, 8.62], [-6.27, -0.08, 8.3], [-4.55, -0.47, 9.22], [-6.36, 1.78, 9.01], [-1.62, -0.86, 8.47], [-2.33, 4.03, 9.88], [-9.74, -4.17, 10.12], [-7.16, -0.66, 9.94], [-3.07, -1.72, 10.46], [-9.26, -1.84, 10.6], [-4.47, 2.58, 11.93], [-3.07, 0.15, 11.93], [-7.81, 2.58, 11.93], [-7.54, -2.74, 11.93], [-9.21, 0.15, 11.93], [-1.67, 2.58, 11.93], [-9.21, 1.77, 13.08], [-3.07, 1.77, 13.08], [-1.67, 0.96, 14.22], [-3.07, 3.39, 14.22], [-7.54, -4.35, 14.22], [-7.81, 0.96, 14.22], [-6.14, -1.93, 14.22], [-4.47, 0.96, 14.22], [0.0, 0.0, 15.58], [-6.14, 0.0, 15.58], [-10.61, -0.96, 16.95], [-9.21, -3.39, 16.95], [-1.67, -0.96, 16.95], [-4.47, -0.96, 16.95], [-6.14, 1.93, 16.95], [-7.81, -0.96, 16.95], [-6.14, 3.54, 18.09], [-9.21, -1.77, 18.09], [-7.81, -2.58, 19.24], [-9.21, -0.15, 19.24], [-7.54, 2.74, 19.24], [-4.74, 2.74, 19.24], [-3.07, -0.15, 19.24], [-10.61, -2.58, 19.24], [-9.01, 1.72, 20.61], [-2.96, 1.66, 20.57], [-6.92, 1.02, 21.12], [-6.27, -1.66, 21.85], [-2.63, 3.74, 22.26], [-1.07, 0.51, 21.06], [-1.83, -0.62, 23.58], [-4.2, 0.15, 21.79], [0.03, 0.29, 22.79], [-6.02, 0.15, 22.76], [-4.57, -1.06, 25.72], [-6.17, 2.29, 25.31], [-3.31, 1.04, 25.34], [-3.1, 4.18, 25.4], [-9.57, -3.03, 25.52], [-7.77, -1.13, 24.59], [-9.23, 0.62, 24.06], [-6.31, 2.43, 36.88], [-5.28, 0.65, 35.91], [-7.33, 0.65, 35.16], [-5.28, 0.65, 33.71], [-7.33, 0.65, 32.89], [-6.31, 2.42, 32.1], [-7.3, 0.65, 30.63], [-6.38, 2.53, 29.83], [-5.35, 0.78, 29.03], [-6.46, 2.3, 27.73], [-5.25, 0.82, 26.73], [-7.33, 0.54, 26.52], [-9.38, 0.65, 36.88], [-8.35, -1.12, 35.91], [-10.4, -1.12, 35.16], [-8.35, -1.12, 33.71], [-10.4, -1.12, 32.89], [-9.38, 0.65, 32.1], [-10.37, -1.15, 30.67], [-9.37, 0.63, 29.92], [-8.33, -1.14, 29.03], [-9.36, 0.63, 27.64], [-8.43, -1.23, 26.63], [-10.39, -1.12, 27.03], [-6.31, -1.12, 36.88], [-5.28, -2.89, 35.91], [-7.33, -2.9, 35.16], [-5.28, -2.89, 33.71], [-7.33, -2.89, 32.89], [-6.31, -1.12, 32.1], [-7.3, -2.87, 30.64], [-6.24, -1.12, 29.82], [-5.36, -2.98, 28.99], [-6.33, -1.12, 27.58], [-5.23, -2.96, 26.67], [-7.29, -2.96, 26.57], [-3.24, 4.2, 36.88], [-2.21, 2.42, 35.91], [-4.26, 2.42, 35.16], [-2.21, 2.42, 33.71], [-4.26, 2.42, 32.89], [-3.24, 4.2, 32.1], [-4.29, 2.4, 30.64], [-3.23, 4.19, 29.93], [-2.2, 2.38, 29.08], [-3.05, 4.19, 27.84], [-2.26, 2.46, 26.76], [-4.41, 2.75, 26.9], [-9.38, -2.89, 36.88], [-8.35, -4.67, 35.91], [-1.19, 0.65, 35.16], [-8.35, -4.66, 33.71], [-1.19, 0.65, 32.89], [-9.38, -2.89, 32.1], [-1.22, 0.64, 30.65], [-9.35, -2.91, 29.94], [-8.33, -4.67, 29.04], [-9.35, -2.97, 27.81], [-8.44, -4.71, 26.73], [-1.37, 0.47, 26.87], [-3.24, 0.65, 36.88], [-2.21, -1.12, 35.91], [-4.26, -1.12, 35.16], [-2.21, -1.12, 33.71], [-4.26, -1.12, 32.89], [-3.24, 0.65, 32.1], [-4.29, -1.1, 30.79], [-3.28, 0.58, 29.85], [-2.14, -1.11, 29.17], [-3.37, 0.83, 27.75], [-2.27, -1.0, 25.58], [-4.31, -1.09, 28.69]], "largest_force_eV_per_A": 0.06}, "notes_on_the_results": {"warnings": ["SnF₃'s bare levels, and so the dipole, are those of its partly filled plane, and may be far from a real surface's. So may the line-up, where the crystals hardly bond.", "The joined cell has rearranged, moving an atom of F in SnF₃ by 2.9 Å and an atom of H in DyH₂ by 2.6 Å, and another search could end elsewhere.", "The crystals have begun to react or mix, and the values include that. These atoms have lost at least half of their shortest bonds to their own crystal, and are bonded to the other: 2 Sn of SnF₃ (from F to Dy), 5 F of SnF₃ (from Sn to Dy) and 1 Dy of DyH₂ (from H to F).", "Alone, the slab of SnF₃ has rearranged, moving an atom of F by 2.1 Å. Its bare levels are that slab's, and the work is measured against it."]}, "run_times": ["structure search with the learned potential PET-MAD and D3 (136 atoms): 396 s on 16 vCPUs (Intel Xeon).", "r²SCAN+rVV10 potentials and edges of a bulk crystal in our DFT code (8 atoms): 5 s on 16 vCPUs (AMD EPYC).", "HSE06 band edges of a bulk crystal in our DFT code (8 atoms): 7 s on 16 vCPUs (AMD EPYC).", "r²SCAN+rVV10 relaxation of a slab in our DFT code, 4 runs (64 to 136 atoms): 68 to 859 s each on 16 vCPUs (AMD EPYC).", "r²SCAN+rVV10 single point of a slab in our DFT code, 3 runs (64 to 136 atoms): 17 to 248 s each on 16 vCPUs (AMD EPYC, Intel Xeon)."]}